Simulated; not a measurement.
{"material": "P-62m SrP(10-10) on Fd-3m Mg₂GeO₄(110)", "family": "junctions of semiconductors and insulators", "design": {"substrate": "Mg2GeO4", "film": "SrP", "fit": 1}, "method": "One abrupt interface between two stoichiometric slabs in vacuum, at 0 K, with the film strained to the substrate. Indices are on the axes of each space group's standard setting. Each crystal was relaxed beforehand in r²SCAN+rVV10 in VASP. The learned potential PET-MAD ranked its faces and endings, and with D3 chose the arrangement, and but for magnetic metals and some other magnets set the film's thinning and inner displacements and each slab's far face, which DFT holds as they are. r²SCAN+rVV10 in our DFT code (PAW, 480 eV, dipole correction) relaxed up to 6 Å on each side of the interface, and the same atoms of each slab alone, for up to three pairs of endings. The values are those of the pair with the highest work of separation less the cost of its two cuts, which is the potential's less what the bare slabs gain in DFT. Band edges are those of the unstrained bulk crystals in HSE06, plus any spin–orbit shift from r²SCAN in VASP, lined up by the atoms' potentials in each slab's middle, and followed to the interface along any field there.", "check_against_measurements": {"summary": "The valence offsets were compared with published measurements on 103 pairs, whatever face was measured, and the conduction offsets on 40, many of them derived from measured gaps. They were 0.91 and 0.93 eV off (root mean square). Half of the valence offsets were within 0.38 eV, but 19 missed by over 1 eV, and the worst by 3.9 eV. Sorted afterwards, those with a face that is said to be made neutral by a partly filled plane, or with a warning of a field, did no better than predicting no change, and those with a gap of over 6 eV were about 1.2 eV off. The work and the dipole are unchecked. About a fifth of the library was added after this comparison: most of its magnets, ordered alloys and semimetals, every crystal of over 24 atoms, and those with Pr, Nd or a noble gas.", "properties": {"valence offset": {"bar": "missed, with a mean error in a change of 0.92 eV, against a bar of 0.35 and 1.76 for predicting no change", "least_change_taken_as_resolved": "0.95 eV"}, "conduction offset": {"bar": "missed, with a mean error in a change of 0.70 eV, against a bar of 0.35 and 1.42 for predicting no change", "least_change_taken_as_resolved": "0.95 eV"}}}, "known_limit": "Our DFT code often warns that a k-mesh, which is shifted off Γ, lacks the crystal's symmetry. For 107 bulk crystals with that warning, the HSE06 gaps were within 0.1 eV of VASP's. Its effect on the slabs is untested.", "warnings": ["Nothing tests how far the two crystals would react in time, or whether this interface could be grown. Other faces, endings or oxygen contents can give very different values."], "caution": "Some of these results are doubtful; see the notes after them.", "substrate": {"formula": "Mg2GeO4", "space_group": "Fd-3m", "lattice_lengths_A": [8.221, 8.221, 8.221], "face": "(110)", "cells_in_the_ending": 1, "outer_planes_before_relaxing": "MgO₂, Mg₂Ge₂O₄ at 1.5 Å, Mg₂O₄ at 2.9 Å (the cut goes through a plane of Mg₂O₄, and leaves it partly filled, with MgO₂)", "on_the_relaxed_bare_face": "each element's outermost atom lies at a depth of 0.0 Å for O, 0.1 Å for Mg and 1.5 Å for Ge", "hse06_gap_eV": 5.25, "r2scan_rvv10_gap_without_spin_orbit_coupling_eV": 4.12, "spin_orbit_coupling_included": true, "bare_ionisation_energy_eV": 7.9, "bare_electron_affinity_eV": 2.65}, "film": {"formula": "SrP", "space_group": "P-62m", "lattice_lengths_A": [8.055, 8.055, 6.027], "face": "(10-10)", "cells_in_the_ending": 1, "outer_planes_before_relaxing": "SrP₂, Sr at 0.4 Å, Sr₂P₂ at 2.5 Å", "on_the_relaxed_bare_face": "each element's outermost atom lies at a depth of 0.0 Å for Sr and 0.2 Å for P", "note": "The lattice lengths are the unstrained crystal's, and the bare levels the strained film's.", "hse06_gap_eV": 1.14, "r2scan_rvv10_gap_without_spin_orbit_coupling_eV": 0.73, "spin_orbit_coupling_included": true, "bare_ionisation_energy_eV": 3.29, "bare_electron_affinity_eV": 2.15}, "fit": "1 cell of SrP(10-10) on 1 of Mg₂GeO₄(110), with [0001] along [1-10], in 47.8 Å² and 146 atoms; the film is strained by +2.1% and −3.5% in the plane and +0.5% along its normal", "values": {"valence_offset_eV": 3.74, "conduction_offset_eV": -0.37, "work_of_separation_J_per_m2": 2.58, "shortest_distance_across_A": 2.35, "interface_dipole_eV": -0.87, "alignment": "straddling (type I), with the lower conduction edge in SrP and the higher valence edge in SrP"}, "standard_errors": {}, "definitions": {"valence_offset_eV": "The film's valence edge less the substrate's.", "conduction_offset_eV": "The film's conduction edge less the substrate's.", "work_of_separation_J_per_m2": "The energy to part the interface into two relaxed slabs, with the film still strained.", "shortest_distance_across_A": "The shortest distance between an atom of the substrate and one of the film.", "interface_dipole_eV": "How far joining raises the film's levels against the substrate's, from where a common vacuum level puts them."}, "search": ["the learned potential PET-MAD, with D3's dispersion, relaxed 32 placings of 2 pairs of endings, and has a work of separation of 2.57 J/m² for this one", "Mg₂GeO₄ ends, before relaxing and in one cell of its face, in MgO₂, Mg₂Ge₂O₄ at 1.5 Å, Mg₂O₄ at 2.9 Å (the cut goes through a plane of Mg₂O₄, and leaves it partly filled, with MgO₂)", "SrP ends, before relaxing and in one cell of its face, in SrP₂, Sr at 0.4 Å, Sr₂P₂ at 2.5 Å"], "other_endings": ["in the same DFT with Mg₂GeO₄ ending in another arrangement of the same planes, which ranks 0.12 J/m² behind: valence offset +2.93 eV, conduction offset −1.18 eV, dipole −2.56 eV and work of separation 2.48 J/m², with a bare ionisation energy of 8.78 eV for Mg₂GeO₄ and P–O nearest across (its joined cell's furthest atom, of Mg, moved 0.44 Å; less sure, for next to no gap in the joined cell and states deep in a bare slab's gap)"], "bonding": "shortest distance across 2.35 Å (Sr–O, the film's atom first); contacts within 1.17 times their covalent radii and 0.7 Å of both atoms' shortest: Sr–O 10.5 per nm² at 2.35–2.57 Å, P–Mg 6.3 per nm² at 2.65–2.86 Å, Sr–Mg 2.1 per nm² at 2.92 Å", "structure": {"cell_A": [[5.813, 0.0, 0.0], [0.0, 8.221, 0.0], [0.0, 0.0, 61.44]], "symbols": "O O Mg Mg Mg Ge Ge O O O O O O Mg Mg O O Mg Mg Ge Ge O O O O O O Mg Mg O O Mg Mg Ge Ge O O O O O O Mg Mg O O Mg Mg Ge Ge O O O O O O Mg Mg O O Mg Mg Ge Ge O O O O O O Mg Mg O O Mg Mg Ge Ge O O O O O O Mg Mg O O Mg Mg Ge Ge O O O O Mg O O Sr P P Sr Sr Sr P P Sr P P Sr Sr P P Sr Sr Sr P P Sr P P Sr Sr P P Sr Sr Sr P P Sr P P Sr Sr P P Sr Sr Sr P P Sr P P Sr", "substrate_atoms": 98, "positions_from_the_learned_potential_A": [[5.52, 0.49, 6.91], [2.5, 1.21, 7.24], [3.73, 8.12, 6.98], [1.44, 5.15, 8.98], [4.33, 5.1, 8.92], [0.14, 8.1, 8.45], [2.8, 2.21, 8.59], [4.23, 3.23, 8.58], [4.39, 6.99, 8.49], [1.43, 3.31, 8.64], [1.52, 7.0, 8.51], [2.91, 5.2, 10.21], [5.78, 5.12, 10.18], [5.75, 2.96, 9.87], [2.93, 7.28, 9.96], [2.91, 1.08, 10.04], [0.04, 0.93, 9.92], [4.36, 1.03, 11.48], [1.46, 1.03, 11.48], [2.9, 4.06, 11.57], [5.81, 6.21, 11.58], [1.46, 7.21, 11.5], [1.44, 3.07, 11.51], [4.35, 7.22, 11.51], [4.37, 3.06, 11.5], [0.0, 1.03, 12.97], [2.91, 1.03, 12.97], [2.91, 7.19, 12.97], [5.81, 3.08, 12.97], [5.81, 5.14, 12.98], [2.91, 5.14, 12.98], [1.45, 5.14, 14.43], [4.36, 5.14, 14.43], [0.0, 0.0, 14.43], [2.91, 2.06, 14.43], [4.36, 3.08, 14.43], [4.36, 7.19, 14.43], [1.45, 3.08, 14.43], [1.46, 7.19, 14.43], [2.91, 5.14, 15.88], [5.81, 5.14, 15.88], [5.81, 3.08, 15.88], [2.91, 7.19, 15.88], [2.91, 1.03, 15.88], [5.81, 1.03, 15.88], [4.36, 1.03, 17.33], [1.45, 1.03, 17.33], [2.91, 4.11, 17.33], [0.0, 6.17, 17.33], [1.46, 7.2, 17.33], [1.45, 3.08, 17.33], [4.36, 7.2, 17.33], [4.36, 3.08, 17.33], [5.81, 1.03, 18.78], [2.91, 1.03, 18.78], [2.91, 7.19, 18.79], [0.0, 3.08, 18.79], [0.0, 5.14, 18.79], [2.91, 5.14, 18.79], [1.45, 5.14, 20.24], [4.36, 5.14, 20.24], [0.0, 0.0, 20.24], [2.91, 2.06, 20.24], [4.36, 3.08, 20.24], [4.36, 7.19, 20.24], [1.45, 3.08, 20.24], [1.46, 7.19, 20.24], [2.91, 5.14, 21.69], [0.0, 5.14, 21.69], [0.0, 3.08, 21.69], [2.91, 7.19, 21.69], [2.91, 1.03, 21.69], [0.0, 1.03, 21.69], [4.35, 1.04, 23.11], [1.45, 1.04, 23.12], [2.91, 4.11, 23.14], [0.0, 6.15, 23.14], [1.45, 7.19, 23.14], [1.45, 3.1, 23.17], [4.37, 7.19, 23.15], [4.36, 3.09, 23.16], [5.79, 1.06, 24.56], [2.91, 1.03, 24.58], [2.9, 7.18, 24.6], [0.01, 3.08, 24.69], [5.8, 5.14, 24.62], [2.92, 5.13, 24.61], [1.47, 5.12, 25.98], [4.36, 5.15, 26.1], [5.72, 8.15, 25.89], [2.99, 2.11, 25.99], [4.39, 3.14, 26.08], [4.29, 7.18, 26.04], [1.53, 3.14, 26.09], [1.36, 7.1, 25.91], [1.88, 7.72, 27.65], [2.93, 1.18, 27.49], [0.24, 0.65, 27.47], [1.28, 7.23, 54.53], [3.08, 1.28, 54.31], [5.3, 1.28, 54.31], [4.19, 3.97, 54.3], [4.19, 7.91, 52.04], [1.28, 2.47, 52.11], [2.41, 5.4, 52.21], [0.15, 5.4, 52.21], [4.19, 4.12, 49.95], [3.04, 1.3, 49.78], [5.33, 1.3, 49.77], [1.28, 6.87, 49.61], [1.28, 2.76, 47.6], [3.04, 5.4, 47.44], [5.33, 5.41, 47.44], [4.19, 0.01, 47.26], [4.19, 3.84, 45.1], [1.28, 6.61, 45.1], [2.4, 1.3, 45.1], [0.16, 1.3, 45.1], [4.19, 0.01, 42.94], [3.04, 5.41, 42.77], [5.33, 5.41, 42.76], [1.28, 2.76, 42.6], [1.28, 6.87, 40.59], [3.04, 1.29, 40.43], [5.33, 1.3, 40.43], [4.19, 4.12, 40.25], [4.19, 7.95, 38.09], [1.28, 2.5, 38.09], [2.4, 5.41, 38.09], [0.16, 5.41, 38.09], [4.19, 4.12, 35.93], [3.04, 1.3, 35.75], [5.33, 1.3, 35.75], [1.28, 6.87, 35.59], [1.28, 2.76, 33.58], [3.04, 5.4, 33.42], [5.33, 5.41, 33.42], [4.18, 0.02, 33.26], [4.15, 3.86, 31.02], [1.29, 6.59, 31.12], [2.41, 1.28, 31.1], [0.16, 1.33, 31.19], [4.41, 0.04, 29.03], [3.01, 5.5, 28.6], [5.34, 5.39, 28.67], [1.13, 2.73, 28.48]], "relaxed_positions_A": [[5.52, 0.49, 6.91], [2.5, 1.21, 7.24], [3.73, 8.12, 6.98], [1.44, 5.15, 8.98], [4.33, 5.1, 8.92], [0.14, 8.1, 8.45], [2.8, 2.21, 8.59], [4.23, 3.23, 8.58], [4.39, 6.99, 8.49], [1.43, 3.31, 8.64], [1.52, 7.0, 8.51], [2.91, 5.2, 10.21], [5.78, 5.12, 10.18], [5.75, 2.96, 9.87], [2.93, 7.28, 9.96], [2.91, 1.08, 10.04], [0.04, 0.93, 9.92], [4.36, 1.03, 11.48], [1.46, 1.03, 11.48], [2.9, 4.06, 11.57], [5.81, 6.21, 11.58], [1.46, 7.21, 11.5], [1.44, 3.07, 11.51], [4.35, 7.22, 11.51], [4.37, 3.06, 11.5], [0.0, 1.03, 12.97], [2.91, 1.03, 12.97], [2.91, 7.19, 12.97], [5.81, 3.08, 12.97], [5.81, 5.14, 12.98], [2.91, 5.14, 12.98], [1.45, 5.14, 14.43], [4.36, 5.14, 14.43], [0.0, 0.0, 14.43], [2.91, 2.06, 14.43], [4.36, 3.08, 14.43], [4.36, 7.19, 14.43], [1.45, 3.08, 14.43], [1.46, 7.19, 14.43], [2.91, 5.14, 15.88], [5.81, 5.14, 15.88], [5.81, 3.08, 15.88], [2.91, 7.19, 15.88], [2.91, 1.03, 15.88], [5.81, 1.03, 15.88], [4.36, 1.03, 17.33], [1.45, 1.03, 17.33], [2.91, 4.11, 17.33], [0.0, 6.17, 17.33], [1.46, 7.2, 17.33], [1.45, 3.08, 17.33], [4.36, 7.2, 17.33], [4.36, 3.08, 17.33], [5.81, 1.03, 18.78], [2.91, 1.03, 18.78], [2.91, 7.19, 18.79], [0.0, 3.08, 18.79], [0.0, 5.14, 18.79], [2.91, 5.14, 18.79], [1.45, 5.14, 20.24], [4.36, 5.14, 20.24], [0.0, 0.0, 20.24], [2.91, 2.06, 20.24], [4.36, 3.08, 20.24], [4.36, 7.19, 20.24], [1.45, 3.08, 20.24], [1.46, 7.19, 20.24], [2.91, 5.14, 21.69], [0.0, 5.14, 21.69], [0.0, 3.08, 21.69], [2.91, 7.19, 21.69], [2.91, 1.03, 21.69], [0.0, 1.03, 21.69], [4.35, 1.04, 23.12], [1.45, 1.04, 23.14], [2.91, 4.11, 23.15], [0.0, 6.15, 23.15], [1.45, 7.19, 23.14], [1.45, 3.09, 23.17], [4.37, 7.19, 23.15], [4.37, 3.09, 23.15], [5.79, 1.05, 24.56], [2.91, 1.03, 24.59], [2.9, 7.18, 24.61], [0.01, 3.08, 24.7], [5.8, 5.13, 24.62], [2.92, 5.13, 24.61], [1.47, 5.12, 25.98], [4.36, 5.15, 26.11], [5.72, 8.15, 25.91], [2.98, 2.11, 26.0], [4.38, 3.14, 26.08], [4.29, 7.18, 26.05], [1.53, 3.13, 26.09], [1.35, 7.1, 25.91], [1.9, 7.72, 27.64], [2.93, 1.19, 27.5], [0.24, 0.64, 27.49], [1.28, 7.24, 54.54], [3.07, 1.3, 54.33], [5.29, 1.3, 54.32], [4.18, 3.98, 54.31], [4.18, 7.92, 52.06], [1.28, 2.49, 52.12], [2.41, 5.41, 52.23], [0.15, 5.41, 52.22], [4.18, 4.14, 49.96], [3.03, 1.31, 49.79], [5.33, 1.31, 49.79], [1.28, 6.88, 49.62], [1.27, 2.77, 47.62], [3.04, 5.42, 47.45], [5.33, 5.42, 47.45], [4.18, 0.03, 47.28], [4.18, 3.85, 45.11], [1.27, 6.62, 45.12], [2.39, 1.31, 45.12], [0.15, 1.32, 45.12], [4.18, 0.03, 42.95], [3.03, 5.42, 42.78], [5.33, 5.42, 42.78], [1.28, 2.77, 42.61], [1.27, 6.88, 40.61], [3.04, 1.31, 40.44], [5.33, 1.31, 40.44], [4.18, 4.14, 40.27], [4.18, 7.96, 38.1], [1.27, 2.51, 38.11], [2.39, 5.42, 38.11], [0.15, 5.43, 38.11], [4.18, 4.14, 35.94], [3.03, 1.31, 35.77], [5.33, 1.31, 35.77], [1.28, 6.88, 35.6], [1.27, 2.77, 33.6], [3.04, 5.42, 33.43], [5.33, 5.42, 33.43], [4.17, 0.03, 33.28], [4.14, 3.84, 31.04], [1.28, 6.58, 31.13], [2.39, 1.28, 31.1], [0.16, 1.34, 31.21], [4.4, 0.05, 29.05], [2.99, 5.5, 28.6], [5.33, 5.39, 28.68], [1.13, 2.72, 28.5]], "largest_force_eV_per_A": 0.055}, "notes_on_the_results": {"warnings": ["Mg₂GeO₄'s bare levels, and so the dipole, are those of its partly filled plane, and may be far from a real surface's. So may the line-up, where the crystals hardly bond.", "Alone, the slab of SrP has states deep in its gap, as a face that isn't fully reconstructed does. Its bare levels, the dipole and the work may therefore be far from a real surface's, and so may the line-up where the crystals hardly bond.", "The joined cell has next to no gap in r²SCAN, so the offsets depend on how the states there are filled.", "Alone, the slab of Mg₂GeO₄ has rearranged, moving an atom of Mg by 1.2 Å, much as in the joined cell. Its bare levels are that slab's, and the work is measured against it."]}, "run_times": ["structure search with the learned potential PET-MAD and D3 (146 atoms): 398 s on 16 vCPUs (AMD EPYC).", "r²SCAN+rVV10 potentials and edges of a bulk crystal in our DFT code, 2 runs (12 to 14 atoms): 4 to 7 s each on 16 vCPUs (AMD EPYC).", "HSE06 band edges of a bulk crystal in our DFT code, 2 runs (12 to 14 atoms): 12 to 15 s each on 16 vCPUs (AMD EPYC).", "r²SCAN+rVV10 relaxation of a slab in our DFT code, 5 runs (48 to 146 atoms): 43 to 367 s each on 16 vCPUs (AMD EPYC).", "r²SCAN+rVV10 single point of a slab in our DFT code, 5 runs (48 to 146 atoms): 51 to 741 s each on 16 vCPUs (AMD EPYC, Intel Xeon)."]}